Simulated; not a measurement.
{"formula": "Ba2Pt3Sn5", "space_group": "Ibam", "property": "orbital make-up of the electronic states", "method": {"name": "r²SCAN, with Löwdin's projections of the states", "program": "our DFT code", "known_error": "In our tests on 61 crystals, our DFT code and VASP agreed within 0.05 eV on a centre and 1 point on a share nine times in ten, but another choice of orbitals often changes a share by 10 to 60% of itself, and typically moves a centre by 0.1 eV, or by 0.3 for an early metal's d and 0.7 for a metal's p."}, "notes": ["Our DFT code projects the states on free atoms' orbitals, made orthogonal by Löwdin's method, and our own script averages over energy, so counts and shares are approximate.", "A shell's centre is the mean energy of the middle 80% of its filled states, over all its element's atoms, and its marks are the means around their 10% and 90% points. Its count includes its share of the bonds, so a formally empty shell has one too.", "Energies are from the Fermi level, and states are counted down to −12 eV, or −17 for Ba 5p, Sn 5s and Sn 5p. A shell may have gaps between its marks, so its centre is a mean and needn't be a level. Weight in a distant band can pull a mark far out, and the centre too.", "Densities of states are of both spins, and are converged to about 5%, except beside narrow peaks and in dips. Those at the Fermi level are averaged over about 0.1 eV, so beside a steep edge they take in its tail.", "The rest of the states lies in shells that aren't named, such as most elements' outer s, or in no orbital, as between the atoms. Most metals' empty p shells aren't projected on, so their neighbours' counts and shares take in part of that weight.", "The empty d shell of Ba is projected on for the shares, and not for the counts.", "The d shell of Ba is wide enough to take in part of the neighbours' states, so its weight at the Fermi level can be too high.", "These states are calculated without spin–orbit coupling, which would split Ba 5p, Pt 5d and Sn 5p."], "values": {"filled_shells": {"Ba 5p": {"electrons_per_atom": 6.0, "centre_eV": -13.58, "lower_mark_eV": -13.7, "upper_mark_eV": -12.7}, "Pt 5d": {"electrons_per_atom": 9.1, "centre_eV": -3.32, "lower_mark_eV": -4.7, "upper_mark_eV": -1.8}, "Sn 5s": {"electrons_per_atom": 1.5, "centre_eV": -7.4, "lower_mark_eV": -9.7, "upper_mark_eV": -2.1}, "Sn 5p": {"electrons_per_atom": 2.9, "centre_eV": -3.04, "lower_mark_eV": -7.1, "upper_mark_eV": -0.6}}, "states_at_the_fermi_level_per_eV_per_atom": 0.37, "mean_states_per_eV_per_atom_in_ranges_from_the_fermi_level": {"−1.5 to 0 eV": 0.52, "−0.3 to 0 eV": 0.39, "0 to 0.3 eV": 0.4, "0 to 1.5 eV": 0.32}, "shares_at_the_fermi_level_percent": {"Sn 5p": 45, "Ba 5d": 21, "Pt 5d": 18, "Sn 5s": 7, "the rest": 9}, "states_at_the_fermi_level_per_eV_per_atom_of_its_element": {"Ba 5d": 0.38, "Pt 5d": 0.22, "Sn 5s": 0.049, "Sn 5p": 0.33}}, "structure": {"cell": {"a": 11.123, "b": 13.453, "c": 6.803}, "sites": [["Ba", "8j", 0.2443, 0.367, 0], ["Pt", "4a", 0, 0, 0.25], ["Pt", "8j", 0.1149, 0.6268, 0], ["Sn", "4b", 0.5, 0, 0.25], ["Sn", "8g", 0, 0.2489, 0.25], ["Sn", "8j", 0.1441, 0.1025, 0]], "relaxed_in": "r²SCAN", "starting_structure": "a guess, made by putting other elements into a known structure and scaling its cell"}, "ground_state": {"method": "r²SCAN", "program": "our DFT code", "energy_above_hull_meV_per_atom": 9, "magnetic_order": "none"}, "notes_on_the_results": {"notes": ["Within 1.5 eV of the Fermi level the density of states, per eV and atom and averaged over about 0.1 eV, is highest (0.63) at −1.05 eV. Within 1.5 eV of the Fermi level it is lowest (0.25) at +1.45 eV."]}, "run_times": {"this_property": ["Our DFT code, r²SCAN single point with density of states, 2 runs (20 atoms, 6×6×6 k-mesh, 12×12×12 k-mesh for the density of states): 4.8 to 5.1 min each on 16 vCPUs (Intel Xeon).", "Of these, the runs added for the analysis of the shells (methods run: r²SCAN) used 77 vCPU-minutes.", "Of these, the runs added for the analysis of the Fermi level (methods run: r²SCAN) used 82 vCPU-minutes.", "A calculation may also rest on runs that weren't added for it."]}}